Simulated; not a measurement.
{"capacitor": "A film of monoclinic (P2₁/c) ZrO₂ (001), 8 cation planes thick, at the polar bulk's lattice, between N-ended TiN(111) electrodes", "model": "It's a periodic stack at 0 K, which starts as one domain with abrupt, coherent interfaces, though the search may move their outermost anions. One slab of the electrode joins the film's top to the next image's bottom, which shorts the capacitor. The cell's area is 80.0 Å², each plane has 6 of the film's cations, and the electrodes are strained onto it. Below, the bulk is a crystal that is held at the film's lattice in the plane, and relaxed across it. Unless a change is named, the film starts stoichiometric, with each face ending in half of a plane of O, one for each outermost cation. Its twofold axis lies in the plane, along the polar bulk's long axis, and is listed first. Polarisation is counted from the cubic fluorite's, with every O kept between its two planes of cations.", "method": "Plane-wave PAW DFT in VASP 6.6.1 at 520 eV, with 2 irreducible k-points, Gaussian smearing of 0.15 eV and no spin. For each face the learned potential PET-MAD proposed structures, from a basin-hopping search of the registry and the outermost atoms' places, at one orientation of the electrode. Where it found several low ones, they were ranked by three DFT steps each, in a film of 6 cation planes whose middle was held as in the bulk. The whole stack's atoms and its third cell vector were then relaxed in r²SCAN+rVV10, with PET-MAD proposing the steps. Every other method is a single point on that structure. A barrier is the distance from the Fermi level to the film's band edge, extrapolated to its outermost cations along the straight line of the electrostatic potential at its middle's atoms, whose slope is the field. In a polar (001) fluorite that line is fitted with a tail from each face, which falls to 31% a plane, so its field is the one that the middle would have without the faces' distortions. r²SCAN+rVV10's edges are those of a crystal that repeats the film's middle, on a Γ-centred mesh and without spin–orbit coupling. Each other method's edges are those, moved by its difference from r²SCAN+rVV10 in the bulk. r²SCAN+rVV10, PBEsol, LDA and RPBE, whose gaps are too small, are each self-consistent in the whole stack. The values with HSE06's edges keep r²SCAN+rVV10's potential and Fermi level in the stack. The polarisation is the Berry phase of the crystal that repeats the middle, and the displacement field adds the electrons' response to the film's field, by PBEsol's optical permittivity. A layer's offset is null where it lacks a fifth or more of the bulk's anions. A contact is a pair within 1.2 times the sum of its covalent radii, and isn't a bond where anions lie between two metals.", "known_errors": "These ideal interfaces miss our marks against measured ones, which are rough, oxidised and full of defects. Our 52 barriers with HSE06's edges are a mean of 0.6 eV (28%) off, counting three that we couldn't calculate as wholly wrong, and their changes between electrodes 0.47 eV (94%), with 71% of signs right. In GaN the Fermi level always came out too near the valence band, by up to 1.2 eV. In our own tests, HSE06 in the whole stack differed from its edges alone by a mean of 0.15 eV, and by up to 0.7 (25%). An electrode twice as thick moved two stacks' barriers by up to 0.07 eV (3%), and Quantum ESPRESSO matched VASP's PBEsol barriers to a mean of 0.01 eV (under 1%). These energies have no measured values to be checked against. Faces of nearly the same energy can have very different barriers, and the search can miss a lower one. Between HfO₂, Hf₀.₅Zr₀.₅O₂ and ZrO₂ on one electrode, beyond the usual shift between those films, 30% of the barriers differed by over 0.25 eV (14% of their mean), and the worst by 2.5 eV, which can reverse the change on switching. So such a difference may come from the face that was found, and not from the film or electrode.", "numerical_checks": "The relaxation took 20 DFT points, and left a largest force of 0.022 eV/Å. A single point with spin ended with no moment over 0.05 µB.", "doubts": ["Some of these results are doubtful; see the notes after them."], "the_film's_bulk": {"lattice": "held at the film's in the plane", "atoms_in_its_cell": 12, "that_cell's_r²SCAN+rVV10_edges_A": [5.269, 5.059, 5.269], "angles_deg": [98.5, 90.0, 90.0], "gaps_eV": {"r²SCAN+rVV10": 4.23, "PBEsol": 3.68, "LDA": 3.64, "RPBE": 3.8, "TASK": 5.0, "HSE06": 5.33}, "the_polar_phase's_r²SCAN+rVV10_polarisation_across_the_film_uC_per_cm2": 54.3, "its_PBEsol_optical_permittivity": 5.43}, "the_electrodes": {"crystal": "rock-salt TiN", "face": "N-ended TiN(111)", "r²SCAN+rVV10_bulk_a_b_c_A": [4.222, 4.222, 4.222], "principal_strains_to_fit_the_film_percent": [1.9, 1.7], "atomic_planes": 11, "atoms_in_its_first_plane": {"N": 10}}, "against_the_polar_film": {"about": "Both capacitors have the same atoms and the polar bulk's lattice in the plane, and each has its own lowest interfaces.", "this_film": "Its middle is no longer one crystal: its layers differ, or its cells side by side do, as in domains. So no barrier or polarisation is given.", "the_polar_film": "It stays polar, with 132% of the bulk's polarisation across its middle.", "energy_over_the_polar_capacitor_meV_per_formula_unit": {"r²SCAN+rVV10": -19.0, "PBEsol": -26.0, "LDA": -5.0, "RPBE": -91.0, "the_methods_agree_in_sign": "yes", "PBEsol_on_a_finer_k-mesh": -27.0}, "the_same_for_the_bulk_crystals_in_that_plane_meV_per_formula_unit": {"r²SCAN+rVV10": -30.0, "PBEsol": -46.0, "LDA": -37.0, "RPBE": -71.0}}, "the_film": {"outcome": "Its middle is no longer one crystal: its layers differ, or its cells side by side do, as in domains. So no barrier or polarisation is given.", "between_the_outermost_cation_planes_A": 18.47, "r²SCAN+rVV10_cation_planes_from_the_bottom": {"height_A": [0.0, 2.83, 5.45, 8.05, 10.67, 13.29, 15.9, 18.47], "cations'_offset_above_their_layer's_anions_A": [null, 0.03, 0.0, 0.01, 0.02, 0.02, 0.03, null], "that_offset_in_the_bulk_A": [0.0, 0.0, 0.0, 0.0, 0.0, 0.0, 0.0, 0.0], "states_at_the_Fermi_level_per_eV_and_cation": [0.0045, 7.3e-05, 4.8e-06, 4.7e-07, 7.3e-07, 1.4e-05, 0.00022, 0.0075], "nearest_phase_of_each_pair_of_neighbouring_layers": ["monoclinic, but distorted", "monoclinic", "monoclinic, but distorted", "monoclinic, but distorted", "monoclinic, but distorted", "monoclinic, but distorted", "monoclinic, but distorted"], "cations'_mean_Bader_charge_e": [2.62, 2.66, 2.67, 2.67, 2.67, 2.67, 2.67, 2.62]}, "r²SCAN+rVV10_interfaces": {"bottom": {"outermost_cations_to_the_electrode's_first_plane_A": 2.92, "that_plane's_buckling_A": 0.4, "outermost_non-metals'_heights_beyond_those_cations_A": {"O": [0.36, 0.4, 0.43, 0.69, 0.9, 0.99]}, "contacts_from_the_film_to_the_electrode": [{"pair": "O–Ti", "per_nm2": 5.0, "shortest_and_mean_A": [1.84, 1.93]}, {"pair": "Zr–N", "per_nm2": 5.0, "shortest_and_mean_A": [2.2, 2.43]}, {"pair": "Zr–Ti", "per_nm2": 16.3, "shortest_and_mean_A": [2.99, 3.51]}], "the_film_is_reconstructed_here": "Its outermost cations lie up to 1.5 Å from the bulk's sites, and its atoms under the outermost cations lie up to 0.9 Å from the bulk's sites.", "Bader_charge_of_the_electrode's_nearer_half_e_per_nm2": -0.19, "outermost_non-metals'_mean_Bader_charges_e": {"O": -1.27}, "search": "PET-MAD relaxed 192 structures, and DFT tried 4. In J/m² over the chosen one they had 0.00, 0.05, 0.05, 0.07 in r²SCAN+rVV10, roughly, and 0.00, 0.13, 0.16, 0.16 on PET-MAD."}, "top": {"outermost_cations_to_the_electrode's_first_plane_A": 2.54, "that_plane's_buckling_A": 0.34, "outermost_non-metals'_heights_beyond_those_cations_A": {"O": [-0.35, 0.0, 0.26, 0.49, 0.49, 1.11]}, "contacts_from_the_film_to_the_electrode": [{"pair": "O–Ti", "per_nm2": 8.8, "shortest_and_mean_A": [1.93, 2.05]}, {"pair": "Zr–N", "per_nm2": 7.5, "shortest_and_mean_A": [2.1, 2.41]}, {"pair": "Zr–Ti", "per_nm2": 21.3, "shortest_and_mean_A": [3.05, 3.44]}], "the_film_is_reconstructed_here": "Its outermost cations lie up to 1.1 Å from the bulk's sites, and its atoms under the outermost cations lie up to 0.9 Å from the bulk's sites.", "Bader_charge_of_the_electrode's_nearer_half_e_per_nm2": -0.43, "outermost_non-metals'_mean_Bader_charges_e": {"O": -1.27}, "search": "PET-MAD relaxed 192 structures, and DFT tried 4. In J/m² over the chosen one they had 0.05, 0.09, 0.02, 0.00 in r²SCAN+rVV10, roughly, and -0.07, -0.04, -0.02, 0.00 on PET-MAD."}}, "r²SCAN+rVV10_structure": {"formula": "O96Zr48N60Ti50", "cell_A": [[5.269, 0.0, 0.0], [0.0, 15.177, 0.0], [-2.358, -2.496, 35.695]], "only_these_atoms_are_printed": "those from 0.7 Å inside the outermost cations' planes to 3.7 Å outside", "atoms_x_y_z_A": "N 2.94 1.62 -3.09; N 2.92 4.48 -3.08; N 0.03 12.01 -3.04; N 2.92 10.35 -3.03; N 0.25 3.03 -3.02; N 2.82 7.43 -2.86; N 0.28 5.83 -2.85; N 2.76 13.52 -2.79; Ti 1.94 0.07 -2.72; N 0.30 9.04 -2.70; N 0.02 15.08 -2.70; Ti 1.85 11.86 -2.68; Ti 4.51 7.37 -2.07; Zr 0.02 4.24 -1.20; O 1.89 0.67 -0.99; O 1.64 11.30 -0.90; O 4.13 5.86 -0.69; O 4.45 2.57 -0.43; O 4.33 8.31 -0.40; O 4.40 13.25 -0.36; Zr 0.06 14.98 -0.24; O 1.69 3.92 -0.19; Zr 0.38 9.80 -0.04; Zr 2.63 2.22 0.25; Zr 2.87 12.29 0.44; O 1.58 13.84 0.60; O 3.62 12.03 17.79; Zr 5.12 0.80 17.83; O 1.35 5.04 17.84; O 3.98 4.48 17.85; O 0.89 2.59 18.11; O 3.32 6.81 18.41; Zr 2.42 8.61 18.46; O 0.52 7.85 18.46; O 3.53 1.81 18.71; O 0.93 12.70 18.73; Zr 5.00 10.99 18.78; Zr 5.11 6.10 18.93; O 4.09 14.49 18.95; O 1.47 0.02 18.96; Zr 2.45 3.45 19.06; O 3.29 10.01 19.57; Ti 0.46 13.98 20.24; Ti 3.08 0.49 20.25; N 2.31 4.94 20.89; N 4.78 12.43 20.91; N 2.21 2.15 20.91; N 2.31 8.02 20.93; N 5.18 9.62 20.99; N 4.96 6.47 20.99; N 4.85 0.45 21.03; N 4.90 3.51 21.04; N 2.18 14.18 21.12; N 2.20 11.28 21.23; Ti 3.23 9.68 21.48; Ti 3.15 6.50 21.79; Ti 0.48 1.82 21.84; Ti 0.58 8.13 21.88; Ti 3.13 12.78 21.90; Ti 0.56 4.90 21.91; Ti 0.53 11.20 21.99; Ti 3.20 3.41 22.02"}}, "notes_on_the_results": {"doubts": ["In this stack, the film didn't keep its starting state throughout. Its middle is no longer one crystal: its layers differ, or its cells side by side do, as in domains. So no barrier or polarisation is given.", "In this stack, the bottom electrode's plane 2, counted from the film, rearranged, with atoms 0.7 Å (rms) from its crystal's sites.", "In this stack, the top electrode's plane 2, counted from the film, rearranged, with atoms 0.7 Å (rms) from its crystal's sites.", "In the capacitor that it's compared with, the bottom electrode's plane 2, counted from the film, rearranged, with atoms 0.7 Å (rms) from its crystal's sites."]}, "run_times": ["r²SCAN+rVV10 relaxation of the film's bulk crystal in VASP, 2 runs (12 atoms): 608 to 924 s each on 32 vCPUs (AMD EPYC).", "r²SCAN+rVV10, PBEsol, LDA, RPBE, TASK band edges of the film's bulk crystal in VASP, 2 runs (12 atoms): 92 to 101 s each on 32 vCPUs (AMD EPYC).", "HSE06 band edges of the film's bulk crystal in VASP, 2 runs (12 atoms): 2,387 to 3,858 s each on 32 vCPUs (AMD EPYC).", "r²SCAN+rVV10 Berry phases and PBEsol optical permittivity of the film's bulk crystal in VASP (12 atoms): 736 s on 32 vCPUs (AMD EPYC).", "r²SCAN+rVV10 relaxation of an electrode's bulk crystal in VASP (8 atoms): 752 s on 16 vCPUs (AMD EPYC).", "search for an interface's structure with the learned potential PET-MAD, 4 runs (182 atoms): 969 to 1,600 s each on 32 vCPUs (AMD EPYC, Intel Xeon).", "first relaxation of a capacitor with the learned potential PET-MAD, 16 runs (218 to 254 atoms): 20 to 48 s each on 8 vCPUs (AMD EPYC, Intel Xeon).", "r²SCAN+rVV10 relaxation of a capacitor in VASP, with steps from PET-MAD, 18 runs (218 to 254 atoms): 3,290 to 17,273 s each on 32 vCPUs (AMD EPYC, Intel Xeon).", "r²SCAN+rVV10 single point of a capacitor in VASP, with Bader charges by critic2, 2 runs (254 atoms): 2,755 to 3,053 s each on 32 vCPUs (AMD EPYC, Intel Xeon).", "PBEsol, LDA, RPBE single points of a capacitor in VASP, 2 runs (254 atoms): 2,777 to 3,868 s each on 32 vCPUs (AMD EPYC).", "PBEsol single point of a capacitor in VASP, 2 runs (254 atoms): 2,701 to 3,777 s each on 32 vCPUs (AMD EPYC).", "r²SCAN+rVV10 single point of a capacitor with spin in VASP, 2 runs (254 atoms): 6,322 to 6,783 s each on 32 vCPUs (AMD EPYC).", "TASK single point of a capacitor in VASP, 2 runs (254 atoms): 3,983 to 4,056 s each on 32 vCPUs (AMD EPYC).", "fit of a crystal to the film's middle: 2 s on 32 vCPUs (Intel Xeon).", "r²SCAN+rVV10 band edges and Berry phase of a crystal that repeats the film's middle in VASP (12 atoms): 102 s on 32 vCPUs (AMD EPYC)."]}